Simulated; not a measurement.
{"film": "amorphous In₂O₃", "defect": "two H in an oxygen vacancy", "series": "Pairs of H in oxygen vacancies in amorphous In₂O₃, from site to site", "method": "Plane-wave PAW DFT in our DFT code, at the one k-point (¼, ¼, ¼) and at the film's own fixed lattice. r²SCAN found the structures, with the middle of a smooth cutoff at 330 eV in the searches and then at 540 eV. HSE06, DD-PBE0 and HISS are single points at those structures, at 510 eV. DD-PBE0 has 1/ε∞ = 0.243 of exact exchange, by the film's calculated ε∞, and HISS is a double range-separated hybrid. An even number of electrons was relaxed without spin, and then tested for a lower magnetic state in r²SCAN, but in the hybrids only at saddles with a narrow gap. \"HSE06, relaxed\" is no single point, but has each structure converged again in HSE06. At each charge DFT relaxed starting structures about the site, and for a full shell that stayed there a learned potential proposed more. The lowest form at the site was taken, which needn't be the lowest in the cell. Where hops were searched, it then settled, step by step, into any lower minimum that it reaches with its electrons kept, either over less than 0.2 eV or, if that minimum is no hop away, by a way no higher than its lowest hop. Values are for the settled form unless they say otherwise. At charge 0 only forms with both H on metals were searched, and others may lie lower. At +2, which was searched less widely, the pair is H₂, or one H on metal with a hydroxyl near it. A hop moves an O or H by over 1.5 Å to another site, or changes what an H is bonded to. It keeps any trapped electrons at every minimum and saddle on its way, and in r²SCAN has a barrier back of at least 0.15 eV. Its barrier is r²SCAN's highest saddle over the start, with no zero-point energy or correction for images. Where it has several, those within 0.1 eV of that one were tested too, and some lower ones, as where its prefactor is large. Its rate adds the waiting time over any of them that lengthens the wait by a quarter or more in some method. An untested one may still be the slowest. A rate is along that one way, and counts no time in any minimum but the start. A hop's end may fall further. A single hop may be undone, so these aren't the activation energies of diffusion. Climbing-image nudged elastic bands (NEBs) ran towards the likeliest neighbouring minima. A saddle was sought at each hump, and any that converged was relaxed down both sides, until saddles, or NEBs with no hump, joined the two ends, or a few rounds had run. The lowest hops found are given, with each sort of end in turn. Rates are from harmonic transition-state theory with quantum modes and no thermal expansion, times Skodje and Truhlar's tunnelling factor for a parabolic barrier. A prefactor is one saddle's rate divided by exp(−barrier/kT), so it includes the zero-point energy, which the barrier leaves out. Every method's rate has r²SCAN's prefactor, in which any other mode within 15 cm⁻¹ of zero counts as 15. The modes are the whole cell's, at the lower cutoff. Structures and charges are r²SCAN's. In, Ga and Zn count as bonded to O within 2.65, 2.35 and 2.5 Å, and to H within 2.45, 2.2 and 2.25. A bond to O is broken or made if it passes that by 0.15 Å on both sides. Coordinates are in Å from the O, the vacant site, the H or the middle of two H.", "film's_making": "The film is modelled by 7 cubic, periodic and stoichiometric cells of 180 atoms, with no surface and no hydrogen of their own. A learned potential cooled each from a melt, at 30 K/ps from 1,900 to 700 K, at no pressure. Most compositions were cooled more slowly, but those like this one then tend to crystallise. 5 more of this film's cells were dropped for beginning to crystallise. r²SCAN relaxed the cells to zero pressure, though a cube keeps a shear stress of about 1 GPa, and aged them: it put a vacancy (neutral, and +2) or a proton at each O, or a hydride beside each metal atom, relaxed, undid that and relaxed again, and kept any form that was over 0.04 eV lower with no O–O or metal–metal bond. A wider search can still find lower ones. A sputtered or ALD film isn't made so, and its structure may differ.", "known_errors": "At 34 sites r²SCAN's search was repeated with twice the effort and another seed. Of their 50 lowest barriers, 37 stayed within 0.05 eV. The rest moved by a median of 24%, and three several-fold, mostly as the defect began in another form. At the full cutoff and with opposite finite differences, 12 hops' r²SCAN prefactors moved by 0.08 of a decade (root mean square; 20%), but the harmonic approximation itself wasn't tested. Converged again in cells eight times as large, in r²SCAN at the lower cutoff, 61 barriers moved by 0.10 eV (root mean square; 12% of their mean), and most where the defect rearranges the film widely. Nine more had saddles whose filled level lay over r²SCAN's conduction edge or within 0.3 eV of it, and at least four of those ionised. Even with their electrons kept at the defect, the nine fell by 25% on average (17% in HSE06 at those structures), and two by over 75%. At the same structures, 31 r²SCAN barriers differed in VASP by 0.05 eV (root mean square; 6%). Against the RPA at the same structures, 36 barriers of defects with H were on average 12% lower in r²SCAN, and 7 to 8% in HSE06 and DD-PBE0, while HISS's scattered by 12%. For 24 of bare vacancies, the root mean square difference was 5% in HSE06 and DD-PBE0, 10% in r²SCAN and 14% in HISS.", "lab_check": "We found no measured barrier or rate that is known to be this defect's, so these values are unchecked. Models of films' anneals and transistors' drift that were built on like calculations have missed their tests against measurements.", "cell": {"atoms": "In72 O108", "side_Å": 13.59, "film's_density_g/cm³": 6.77}, "site": "cell 7, site 129 (In4), an O that was chosen at random, apart from its cell's others", "charges": [{"charge": "0", "start": {"vacant_O_site_in_the_perfect_film": {"its_metals_(and_how_many_O_each_has)": "In at 2.09 Å (6 O), In at 2.14 Å (6 O), In at 2.21 Å (5 O), In at 2.27 Å (6 O)", "Bader_charge_e": -1.3, "electron's_potential_energy_over_the_mean_at_O_eV": 0.04}, "hydrogen_is": "two H on metals", "hydrogen": [{"nearest_O_Å": 2.434, "its_metals": "In at 1.99 Å (4 O), In at 2.02 Å (5 O), In at 2.17 Å (5 O)", "other_H_Å": 2.124, "Bader_charge_e": -0.51}, {"nearest_O_Å": 2.466, "its_metals": "In at 1.81 Å (4 O), In at 2.27 Å (5 O)", "other_H_Å": 2.124, "Bader_charge_e": -0.47}]}, "search": "31 relaxations at neighbouring places, 18 NEBs and 19 saddles", "ionising": "It can give electrons to the conduction band, as it becomes H₂. In r²SCAN the lowest such way found has its top 0.76 eV over the start. That is only an upper bound, and has no rate, since the band lies well over its true edge at this k-point.", "hops": [{"hop": "H moves among the metals", "saddles_on_the_way": 1, "H_moves_Å": [0.57, 2.9], "film's_change": {"furthest_move": "O by 0.64 Å", "move_over_0.5_Å": "2 O", "bonds_broken": "1 In–O", "bonds_made": "2 In–O"}, "saddle": {"its_unstable_mode_moves_most": "H", "hydrogen": [{"nearest_O_Å": 2.623, "its_metals": "In at 1.93 Å (5 O), In at 2.12 Å (5 O)", "other_H_Å": 3.753, "Bader_charge_e": -0.51}, {"nearest_O_Å": 2.411, "its_metals": "In at 1.78 Å (3 O), In at 1.99 Å (6 O)", "other_H_Å": 3.753, "Bader_charge_e": -0.42}], "atoms_within_3.5_Å_of_the_moving_H_xyz": "H 0.00 0.00 0.00; In 1.57 0.79 -0.27; In -0.74 -1.85 0.07; O 0.72 -1.67 -1.59; O 1.01 1.58 1.54; O -2.39 -0.46 0.42; O -0.22 -1.69 2.15; In -2.24 1.51 1.09; O 1.55 1.29 -2.25; In 0.25 0.26 3.02; O -1.40 3.02 0.00; In 0.63 -0.30 -3.26; O -1.33 0.51 -3.06; O -1.85 -2.28 -1.80", "imaginary_wavenumber_cm⁻¹": 61}, "end": {"hydrogen_is": "two H on metals", "hydrogen": [{"nearest_O_Å": 2.671, "its_metals": "In at 1.91 Å (5 O), In at 2.10 Å (5 O)", "other_H_Å": 4.378, "Bader_charge_e": -0.5}, {"nearest_O_Å": 2.385, "its_metals": "In at 1.93 Å (4 O), In at 2.06 Å (4 O), In at 2.34 Å (6 O)", "other_H_Å": 4.378, "Bader_charge_e": -0.47}]}, "end_over_the_start_eV": {"r²SCAN": -0.07, "HSE06": -0.02, "DD-PBE0": -0.02, "HISS": -0.05, "HSE06, relaxed": -0.01}, "barrier_eV": {"r²SCAN": 0.35, "HSE06": 0.36, "DD-PBE0": 0.36, "HISS": 0.32, "HSE06, relaxed": 0.36}, "barrier's_range_across_methods": {"eV": 0.04, "percent_of_their_mean": 11}, "zero-point_change_eV": -0.01, "rates": {"100 °C": {"prefactor_THz": 6.4, "log10_of_the_rate_per_second": {"r²SCAN": 8.1, "HSE06": 7.9, "DD-PBE0": 7.9, "HISS": 8.5, "HSE06, relaxed": 8.0}, "range_in_decades": 0.5, "H's_rate_over_D's": 1.0}, "250 °C": {"prefactor_THz": 6.5, "log10_of_the_rate_per_second": {"r²SCAN": 9.5, "HSE06": 9.3, "DD-PBE0": 9.3, "HISS": 9.7, "HSE06, relaxed": 9.4}, "range_in_decades": 0.4, "H's_rate_over_D's": 1.0}, "400 °C": {"prefactor_THz": 6.6, "log10_of_the_rate_per_second": {"r²SCAN": 10.2, "HSE06": 10.1, "DD-PBE0": 10.1, "HISS": 10.4, "HSE06, relaxed": 10.1}, "range_in_decades": 0.3, "H's_rate_over_D's": 1.0}}}, {"hop": "H moves among the metals", "saddles_on_the_way": 1, "H_moves_Å": [0.56, 3.28], "film's_change": {"furthest_move": "O by 1.37 Å", "move_over_0.5_Å": "2 O", "bonds_broken": "2 In–O", "bonds_made": "2 In–O"}, "saddle": {"its_unstable_mode_moves_most": "H", "hydrogen": [{"nearest_O_Å": 2.628, "its_metals": "In at 1.92 Å (5 O), In at 2.07 Å (5 O)", "other_H_Å": 2.856, "Bader_charge_e": -0.51}, {"nearest_O_Å": 2.359, "its_metals": "In at 1.81 Å (4 O)", "other_H_Å": 2.856, "Bader_charge_e": -0.38}], "atoms_within_3.5_Å_of_the_moving_H_xyz": "H 0.00 0.00 0.00; In -0.71 0.21 -1.65; O -0.51 -1.34 1.88; O -2.19 0.90 -0.14; O 1.43 0.48 -1.85; In -0.75 2.23 1.04; O 0.91 1.31 2.16; In 1.55 -0.67 2.12; H 0.43 -2.78 -0.47; In -2.43 -0.32 1.62; O 2.79 -1.28 0.61; In 2.49 -1.31 -1.48; O -1.61 -1.62 -2.46; In 2.09 2.31 -1.30; O 0.67 3.33 -0.14; In -0.85 -3.24 0.88", "imaginary_wavenumber_cm⁻¹": 337}, "end": {"hydrogen_is": "two H on metals", "hydrogen": [{"nearest_O_Å": 2.668, "its_metals": "In at 1.94 Å (5 O), In at 2.09 Å (5 O)", "other_H_Å": 4.665, "Bader_charge_e": -0.51}, {"nearest_O_Å": 2.562, "its_metals": "In at 1.89 Å (4 O), In at 1.89 Å (4 O)", "other_H_Å": 4.665, "Bader_charge_e": -0.45}]}, "end_over_the_start_eV": {"r²SCAN": -0.54, "HSE06": -0.43, "DD-PBE0": -0.43, "HISS": -0.44, "HSE06, relaxed": -0.42}, "barrier_eV": {"r²SCAN": 0.67, "HSE06": 0.72, "DD-PBE0": 0.71, "HISS": 0.8, "HSE06, relaxed": 0.72}, "barrier's_range_across_methods": {"eV": 0.12, "percent_of_their_mean": 17}, "zero-point_change_eV": -0.04, "rates": {"100 °C": {"prefactor_THz": 21.0, "log10_of_the_rate_per_second": {"r²SCAN": 4.2, "HSE06": 3.6, "DD-PBE0": 3.7, "HISS": 2.6, "HSE06, relaxed": 3.6}, "range_in_decades": 1.7, "H's_rate_over_D's": 1.6}, "250 °C": {"prefactor_THz": 18.0, "log10_of_the_rate_per_second": {"r²SCAN": 6.8, "HSE06": 6.3, "DD-PBE0": 6.4, "HISS": 5.6, "HSE06, relaxed": 6.3}, "range_in_decades": 1.2, "H's_rate_over_D's": 1.4}, "400 °C": {"prefactor_THz": 16.0, "log10_of_the_rate_per_second": {"r²SCAN": 8.2, "HSE06": 7.8, "DD-PBE0": 7.9, "HISS": 7.2, "HSE06, relaxed": 7.8}, "range_in_decades": 0.9, "H's_rate_over_D's": 1.4}}}, {"hop": "H moves among the metals", "saddles_on_the_way": 1, "H_moves_Å": [2.88, 1.48], "film's_change": {"furthest_move": "O by 0.59 Å", "move_over_0.5_Å": "1 O"}, "saddle": {"its_unstable_mode_moves_most": "H", "hydrogen": [{"nearest_O_Å": 2.329, "its_metals": "In at 2.16 Å (4 O), In at 2.17 Å (4 O)", "other_H_Å": 2.288, "Bader_charge_e": -0.51}, {"nearest_O_Å": 2.582, "its_metals": "In at 1.90 Å (5 O), In at 1.95 Å (5 O)", "other_H_Å": 2.288, "Bader_charge_e": -0.5}], "atoms_within_3.5_Å_of_the_moving_H_xyz": "H 0.00 0.00 0.00; In 0.14 -1.82 -1.16; In -0.24 1.91 1.01; H -1.74 0.15 -1.48; O -1.13 -1.98 0.49; O 1.35 1.93 -0.37; O 1.60 -0.54 -1.97; In 2.60 0.11 -0.18; O 1.82 -1.55 1.15; In 0.03 -1.37 2.32; In -2.75 -0.54 -0.04; O -0.55 0.58 2.70; In 0.65 1.43 -2.34; O -2.35 1.39 0.88", "imaginary_wavenumber_cm⁻¹": 159}, "end": {"hydrogen_is": "two H on metals", "hydrogen": [{"nearest_O_Å": 2.328, "its_metals": "In at 1.97 Å (5 O), In at 1.97 Å (5 O), In at 2.19 Å (6 O)", "other_H_Å": 3.088, "Bader_charge_e": -0.47}, {"nearest_O_Å": 2.653, "its_metals": "In at 1.92 Å (5 O), In at 2.06 Å (5 O)", "other_H_Å": 3.088, "Bader_charge_e": -0.51}]}, "end_over_the_start_eV": {"r²SCAN": 0.45, "HSE06": 0.49, "DD-PBE0": 0.49, "HISS": 0.53, "HSE06, relaxed": 0.5}, "barrier_eV": {"r²SCAN": 0.71, "HSE06": 0.72, "DD-PBE0": 0.72, "HISS": 0.81, "HSE06, relaxed": 0.73}, "barrier's_range_across_methods": {"eV": 0.1, "percent_of_their_mean": 14}, "zero-point_change_eV": -0.05, "rates": {"100 °C": {"prefactor_THz": 130.0, "log10_of_the_rate_per_second": {"r²SCAN": 4.5, "HSE06": 4.3, "DD-PBE0": 4.3, "HISS": 3.1, "HSE06, relaxed": 4.3}, "range_in_decades": 1.4, "H's_rate_over_D's": 1.4}, "250 °C": {"prefactor_THz": 99.0, "log10_of_the_rate_per_second": {"r²SCAN": 7.2, "HSE06": 7.0, "DD-PBE0": 7.0, "HISS": 6.2, "HSE06, relaxed": 7.0}, "range_in_decades": 1.0, "H's_rate_over_D's": 1.3}, "400 °C": {"prefactor_THz": 89.0, "log10_of_the_rate_per_second": {"r²SCAN": 8.6, "HSE06": 8.5, "DD-PBE0": 8.5, "HISS": 7.9, "HSE06, relaxed": 8.5}, "range_in_decades": 0.8, "H's_rate_over_D's": 1.2}}}]}], "note_on_the_runs": "A run of rough relaxations has up to four, with the time of all and the steps of the longest.", "run_times": ["rough r²SCAN relaxations of a search, in our DFT code, 8 runs (181 atoms): 373 to 769 s each on 8 vCPUs (AMD EPYC).", "rough r²SCAN bands, with their saddles and descents, in our DFT code, 18 runs (181 atoms): 130 to 1,905 s each on 8 vCPUs (AMD EPYC).", "r²SCAN saddle search and single point, in our DFT code, 4 runs (181 atoms): 385 to 871 s each on 8 vCPUs (AMD EPYC).", "single points in HSE06, DD-PBE0, HISS, with the search for lower states, in our DFT code, 6 runs (181 atoms): 44 to 117 s each on one H200.", "HSE06 saddle search and single point, in our DFT code, 3 runs (181 atoms): 31 to 35 s each on one H200.", "r²SCAN relaxation and single point, in our DFT code, 3 runs (181 atoms): 271 to 309 s each on 8 vCPUs (AMD EPYC, Intel Xeon).", "HSE06 relaxation and single point, in our DFT code, 3 runs (181 atoms): 24 to 30 s each on one H200.", "the whole cell's rough r²SCAN force constants, by finite differences, in our DFT code, 4 runs (181 atoms): 231 to 251 s each on one H200."]}